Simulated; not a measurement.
{"film": "amorphous In–Ga–Zn oxide (In:Ga:Zn = 10:1:1)", "defect": "an oxygen vacancy", "series": "Oxygen vacancies in amorphous In–Ga–Zn oxide (In:Ga:Zn = 10:1:1), from site to site", "method": "Plane-wave PAW DFT in our DFT code, at the one k-point (¼, ¼, ¼) and at the film's own fixed lattice. r²SCAN found the structures, with the middle of a smooth cutoff at 330 eV in the searches and then at 540 eV. HSE06, DD-PBE0 and HISS are single points at those structures, at 510 eV. DD-PBE0 has 1/ε∞ = 0.25 of exact exchange, by the film's calculated ε∞, and HISS is a double range-separated hybrid. An even number of electrons was relaxed without spin, and then tested for a lower magnetic state in r²SCAN, but in the hybrids only at saddles with a narrow gap. \"HSE06, relaxed\" is no single point, but has each structure converged again in HSE06. At each charge DFT relaxed starting structures about the site, and for a full shell that stayed there a learned potential proposed more. The lowest form at the site was taken, which needn't be the lowest in the cell. Where hops were searched, it then settled, step by step, into any lower minimum that it reaches with its electrons kept, either over less than 0.2 eV or, if that minimum is no hop away, by a way no higher than its lowest hop. Values are for the settled form unless they say otherwise. A vacancy lies at that O site of the perfect film which is left over when all O are matched to those by the least movement, so it can move while trapped electrons stay on some of the same metals. An ionised one often settles at another site, and its main level then includes that move. Annealing, which wasn't done, would let an ionised one find lower sites and the glass close up further about it, and so raise its levels. A hop moves an O or H by over 1.5 Å to another site, or changes what an H is bonded to. It keeps any trapped electrons at every minimum and saddle on its way, and in r²SCAN has a barrier back of at least 0.15 eV. Its barrier is r²SCAN's highest saddle over the start, with no zero-point energy or correction for images. Where it has several, those within 0.1 eV of that one were tested too, and some lower ones, as where its prefactor is large. Its rate adds the waiting time over any of them that lengthens the wait by a quarter or more in some method. An untested one may still be the slowest. A rate is along that one way, and counts no time in any minimum but the start. A hop's end may fall further. A single hop may be undone, so these aren't the activation energies of diffusion. Climbing-image nudged elastic bands (NEBs) ran towards the likeliest neighbouring minima. A saddle was sought at each hump, and any that converged was relaxed down both sides, until saddles, or NEBs with no hump, joined the two ends, or a few rounds had run. The lowest hops found are given, with each sort of end in turn. Rates are from harmonic transition-state theory with quantum modes and no thermal expansion, times Skodje and Truhlar's tunnelling factor for a parabolic barrier. A prefactor is one saddle's rate divided by exp(−barrier/kT), so it includes the zero-point energy, which the barrier leaves out. Every method's rate has r²SCAN's prefactor, in which any other mode within 15 cm⁻¹ of zero counts as 15. The modes are the whole cell's, at the lower cutoff. Structures and charges are r²SCAN's. In, Ga and Zn count as bonded to O within 2.65, 2.35 and 2.5 Å, and to H within 2.45, 2.2 and 2.25. A bond to O is broken or made if it passes that by 0.15 Å on both sides. Coordinates are in Å from the O, the vacant site, the H or the middle of two H.", "film's_making": "The film is modelled by 7 cubic, periodic and stoichiometric cells of 177 atoms, with no surface and no hydrogen of their own. A learned potential cooled each from a melt, at 30 K/ps from 1,900 to 700 K, at no pressure. Most compositions were cooled more slowly, but those like this one then tend to crystallise. 1 more of this film's cells was dropped for beginning to crystallise. r²SCAN relaxed the cells to zero pressure, though a cube keeps a shear stress of about 1 GPa, and aged them: it put a vacancy (neutral, and +2) or a proton at each O, or a hydride beside each metal atom, relaxed, undid that and relaxed again, and kept any form that was over 0.04 eV lower with no O–O or metal–metal bond. A wider search can still find lower ones. A sputtered or ALD film isn't made so, and its structure may differ.", "known_errors": "At 34 sites r²SCAN's search was repeated with twice the effort and another seed. Of their 50 lowest barriers, 37 stayed within 0.05 eV. The rest moved by a median of 24%, and three several-fold, mostly as the defect began in another form. At the full cutoff and with opposite finite differences, 12 hops' r²SCAN prefactors moved by 0.08 of a decade (root mean square; 20%), but the harmonic approximation itself wasn't tested. Converged again in cells eight times as large, in r²SCAN at the lower cutoff, 61 barriers moved by 0.10 eV (root mean square; 12% of their mean), and most where the defect rearranges the film widely. Nine more had saddles whose filled level lay over r²SCAN's conduction edge or within 0.3 eV of it, and at least four of those ionised. Even with their electrons kept at the defect, the nine fell by 25% on average (17% in HSE06 at those structures), and two by over 75%. At the same structures, 31 r²SCAN barriers differed in VASP by 0.05 eV (root mean square; 6%). Against the RPA at the same structures, 36 barriers of defects with H were on average 12% lower in r²SCAN, and 7 to 8% in HSE06 and DD-PBE0, while HISS's scattered by 12%. For 24 of bare vacancies, the root mean square difference was 5% in HSE06 and DD-PBE0, 10% in r²SCAN and 14% in HISS. ", "lab_check": "We found no measured barrier or rate that is known to be this defect's, so these values are unchecked. Models of films' anneals and transistors' drift that were built on like calculations have missed their tests against measurements.", "cell": {"atoms": "In60 Ga6 Zn6 O105", "side_Å": 13.31, "film's_density_g/cm³": 6.57}, "site": "cell 2, site 94 (In3), an O that was chosen at random, apart from its cell's others", "charges": [{"charge": "+2", "start": {"vacant_O_site_in_the_perfect_film,_which_isn't_the_chosen_one": {"its_metals_(and_how_many_O_each_has)": "In at 2.09 Å (5 O), In at 2.10 Å (5 O), In at 2.18 Å (6 O)", "Bader_charge_e": -1.29, "electron's_potential_energy_over_the_mean_at_O_eV": 0.33}}, "search": "19 relaxations at neighbouring places, 36 NEBs and 38 saddles, after pooling with another search in this cell", "hops": [{"hop": "the vacancy moves", "saddles_on_the_way": 1, "film's_change": {"furthest_move": "O by 1.50 Å", "move_over_0.5_Å": "2 O", "bonds_broken": "2 In–O", "bonds_made": "2 In–O"}, "saddle": {"its_unstable_mode_moves_most": "O", "moving_O's_metals": "In at 2.02 Å (5 O), In at 2.15 Å (6 O)", "atoms_within_3.5_Å_of_the_moving_O_xyz": "O 0.00 0.00 0.00; In -1.40 -0.80 1.21; In 1.71 -0.15 -1.29; O 1.10 1.86 -1.78; In -1.01 2.06 -1.61; In 1.99 0.27 2.12; O 1.10 2.12 1.69; In -1.39 -1.59 -2.04; O 0.64 -1.64 -2.39; O -1.81 0.38 -2.47; O -1.41 0.69 2.68; O -1.72 -2.60 -0.23; O 3.12 0.74 0.07; O -1.55 3.05 0.14; In -1.00 2.59 2.09", "imaginary_wavenumber_cm⁻¹": 142}, "end": {"metals_about_the_emptied_site": "In3"}, "end_over_the_start_eV": {"r²SCAN": 0.29, "HSE06": 0.36, "DD-PBE0": 0.36, "HISS": 0.47, "HSE06, relaxed": 0.35}, "barrier_eV": {"r²SCAN": 0.48, "HSE06": 0.53, "DD-PBE0": 0.53, "HISS": 0.59, "HSE06, relaxed": 0.53}, "barrier's_range_across_methods": {"eV": 0.11, "percent_of_their_mean": 21}, "zero-point_change_eV": -0.03, "rates": {"100 °C": {"prefactor_THz": 23.0, "log10_of_the_rate_per_second": {"r²SCAN": 6.8, "HSE06": 6.2, "DD-PBE0": 6.2, "HISS": 5.3, "HSE06, relaxed": 6.2}, "range_in_decades": 1.5}, "250 °C": {"prefactor_THz": 22.0, "log10_of_the_rate_per_second": {"r²SCAN": 8.7, "HSE06": 8.3, "DD-PBE0": 8.3, "HISS": 7.6, "HSE06, relaxed": 8.2}, "range_in_decades": 1.1}, "400 °C": {"prefactor_THz": 21.0, "log10_of_the_rate_per_second": {"r²SCAN": 9.7, "HSE06": 9.4, "DD-PBE0": 9.4, "HISS": 8.9, "HSE06, relaxed": 9.4}, "range_in_decades": 0.8}}}, {"hop": "the vacancy moves", "saddles_on_the_way": 4, "at_the_highest": "a rearrangement on the way", "film's_change": {"furthest_move": "O by 1.89 Å", "move_over_0.5_Å": "7 O and 1 In", "bonds_broken": "7 In–O and 1 Zn–O", "bonds_made": "4 In–O"}, "saddle": {"its_unstable_mode_moves_most": "O", "moving_O's_metals": "In at 2.02 Å (5 O), In at 2.13 Å (5 O)", "atoms_within_3.5_Å_of_the_moving_O_xyz": "O 0.00 0.00 0.00; In -0.42 -1.68 -1.05; In -0.22 1.99 -0.72; O -1.17 0.01 2.61; In -2.61 0.68 1.10; In 2.37 -1.65 0.48; O -2.32 1.82 -0.68; O 0.21 2.87 1.20; O 1.25 -2.78 -0.79; O 0.45 1.54 -2.72; O 0.19 -1.16 -3.02; In -0.54 -1.95 2.58; In 2.02 0.11 -2.84; O -0.66 -3.29 0.99", "imaginary_wavenumber_cm⁻¹": 111}, "end": {"metals_about_the_emptied_site": "In4"}, "end_over_the_start_eV": {"r²SCAN": 0.72, "HSE06": 0.6, "DD-PBE0": 0.6, "HISS": 0.5, "HSE06, relaxed": 0.62}, "barrier_eV": {"r²SCAN": 0.93, "HSE06": 0.86, "DD-PBE0": 0.86, "HISS": 0.82, "HSE06, relaxed": 0.87}, "barrier's_range_across_methods": {"eV": 0.11, "percent_of_their_mean": 13}, "zero-point_change_eV": 0.02, "other_saddles_that_slow_it": [{"over_r²SCAN's_highest_eV": {"r²SCAN": -0.06, "HSE06": 0.04, "DD-PBE0": 0.04, "HISS": 0.13}, "imaginary_wavenumber_cm⁻¹": 63, "zero-point_change_eV": -0.02, "prefactor_THz": {"100 °C": 37.0, "250 °C": 37.0, "400 °C": 38.0}}, {"over_r²SCAN's_highest_eV": {"r²SCAN": -0.06, "HSE06": 0.14, "DD-PBE0": 0.14, "HISS": 0.39}, "imaginary_wavenumber_cm⁻¹": 100, "zero-point_change_eV": -0.05, "prefactor_THz": {"100 °C": 29.0, "250 °C": 25.0, "400 °C": 23.0}}, {"over_r²SCAN's_highest_eV": {"r²SCAN": -0.11, "HSE06": 0.0, "DD-PBE0": 0.0, "HISS": 0.15}, "imaginary_wavenumber_cm⁻¹": 52, "zero-point_change_eV": -0.02, "prefactor_THz": {"100 °C": 8.2, "250 °C": 7.9, "400 °C": 7.8}}], "rates": {"100 °C": {"prefactor_THz": 1.7, "log10_of_the_rate_per_second": {"r²SCAN": -0.4, "HSE06": -0.2, "DD-PBE0": -0.2, "HISS": -2.9, "HSE06, relaxed": -0.3}, "range_in_decades": 2.7}, "250 °C": {"prefactor_THz": 1.9, "log10_of_the_rate_per_second": {"r²SCAN": 3.3, "HSE06": 3.5, "DD-PBE0": 3.5, "HISS": 1.7, "HSE06, relaxed": 3.4}, "range_in_decades": 1.8}, "400 °C": {"prefactor_THz": 2.0, "log10_of_the_rate_per_second": {"r²SCAN": 5.3, "HSE06": 5.5, "DD-PBE0": 5.5, "HISS": 4.3, "HSE06, relaxed": 5.4}, "range_in_decades": 1.2}}, "notes": ["Its rates count the other saddles given too, while the barrier and the prefactor beside them are those of r²SCAN's highest alone. A height over it is from single points at both saddles, as the search left them, with spin tested only at a narrow gap. Relaxed HSE06 takes HSE06's."]}, {"hop": "the vacancy moves", "saddles_on_the_way": 4, "at_the_highest": "a rearrangement on the way", "film's_change": {"furthest_move": "O by 1.99 Å", "move_over_0.5_Å": "6 O and 2 In", "bonds_broken": "4 In–O and 1 Ga–O", "bonds_made": "6 In–O"}, "saddle": {"its_unstable_mode_moves_most": "O", "moving_O's_metals": "In at 2.04 Å (5 O), In at 2.05 Å (5 O), In at 2.65 Å (6 O)", "atoms_within_3.5_Å_of_the_moving_O_xyz": "O 0.00 0.00 0.00; In 0.86 1.85 -0.10; In 0.48 -1.85 -0.74; In -1.73 0.47 -1.94; O -1.76 -1.65 -1.27; In 0.60 -1.19 2.53; O -1.22 2.53 -0.95; O 0.27 -2.91 1.11; O 2.96 1.40 -0.22; O 0.42 2.81 1.70; O 2.55 -1.97 -0.85; O 2.57 -0.85 1.98; O -3.30 0.73 -0.55; O 1.40 -0.22 -3.16", "imaginary_wavenumber_cm⁻¹": 157}, "end": {"metals_about_the_emptied_site": "In2Ga"}, "end_over_the_start_eV": {"r²SCAN": 0.41, "HSE06": 0.44, "DD-PBE0": 0.44, "HISS": 0.52, "HSE06, relaxed": 0.44}, "barrier_eV": {"r²SCAN": 1.13, "HSE06": 1.22, "DD-PBE0": 1.22, "HISS": 1.39, "HSE06, relaxed": 1.21}, "barrier's_range_across_methods": {"eV": 0.26, "percent_of_their_mean": 21}, "zero-point_change_eV": -0.03, "rates": {"100 °C": {"prefactor_THz": 29.0, "log10_of_the_rate_per_second": {"r²SCAN": -1.9, "HSE06": -3.0, "DD-PBE0": -3.1, "HISS": -5.4, "HSE06, relaxed": -2.9}, "range_in_decades": 3.5}, "250 °C": {"prefactor_THz": 27.0, "log10_of_the_rate_per_second": {"r²SCAN": 2.5, "HSE06": 1.7, "DD-PBE0": 1.6, "HISS": 0.0, "HSE06, relaxed": 1.7}, "range_in_decades": 2.5}, "400 °C": {"prefactor_THz": 27.0, "log10_of_the_rate_per_second": {"r²SCAN": 4.9, "HSE06": 4.3, "DD-PBE0": 4.3, "HISS": 3.0, "HSE06, relaxed": 4.3}, "range_in_decades": 2.0}}}, {"hop": "the vacancy moves", "saddles_on_the_way": 5, "at_the_highest": "a rearrangement on the way", "film's_change": {"furthest_move": "O by 2.01 Å", "move_over_0.5_Å": "7 O, 1 In and 1 Zn", "bonds_broken": "7 In–O and 1 Zn–O", "bonds_made": "6 In–O and 1 Zn–O"}, "saddle": {"its_unstable_mode_moves_most": "O", "moving_O's_metals": "In at 2.02 Å (5 O), In at 2.02 Å (5 O)", "atoms_within_3.5_Å_of_the_moving_O_xyz": "O 0.00 0.00 0.00; In 0.50 -1.90 -0.48; In 0.91 1.81 0.00; In -1.73 1.03 -2.18; O -1.82 -2.29 -0.53; O -1.24 2.60 -0.79; In 0.70 -1.21 2.73; O 0.41 -2.95 1.36; O 2.61 -1.92 -0.69; O -3.20 0.65 -0.70; O 0.44 2.82 1.76; O 3.02 1.44 -0.04", "imaginary_wavenumber_cm⁻¹": 151}, "end": {"metals_about_the_emptied_site": "In3"}, "end_over_the_start_eV": {"r²SCAN": 0.78, "HSE06": 0.79, "DD-PBE0": 0.79, "HISS": 0.86, "HSE06, relaxed": 0.79}, "barrier_eV": {"r²SCAN": 1.23, "HSE06": 1.25, "DD-PBE0": 1.26, "HISS": 1.37, "HSE06, relaxed": 1.26}, "barrier's_range_across_methods": {"eV": 0.14, "percent_of_their_mean": 11}, "zero-point_change_eV": -0.02, "rates": {"100 °C": {"prefactor_THz": 3.1, "log10_of_the_rate_per_second": {"r²SCAN": -4.1, "HSE06": -4.4, "DD-PBE0": -4.5, "HISS": -6.0, "HSE06, relaxed": -4.5}, "range_in_decades": 1.9}, "250 °C": {"prefactor_THz": 3.0, "log10_of_the_rate_per_second": {"r²SCAN": 0.7, "HSE06": 0.4, "DD-PBE0": 0.4, "HISS": -0.7, "HSE06, relaxed": 0.3}, "range_in_decades": 1.3}, "400 °C": {"prefactor_THz": 3.0, "log10_of_the_rate_per_second": {"r²SCAN": 3.3, "HSE06": 3.1, "DD-PBE0": 3.1, "HISS": 2.3, "HSE06, relaxed": 3.0}, "range_in_decades": 1.0}}}], "notes": ["The search also has a saddle that r²SCAN converged from a structure to which HSE06 had carried a higher one."]}, {"charge": "0", "start": {"vacant_O_site_in_the_perfect_film": {"its_metals_(and_how_many_O_each_has)": "In at 2.07 Å (5 O), In at 2.10 Å (6 O), In at 2.16 Å (6 O)", "Bader_charge_e": -1.28, "electron's_potential_energy_over_the_mean_at_O_eV": 0.43}, "trapped_electrons": {"of_the_highest_filled_level": "In with 4 O has 24% (and gains 0.70 e), In with 5 O has 11% (and gains 0.33 e)", "closest_of_those_metals": "In–In at 3.19 Å, against 3.58 in the perfect film"}}, "search": "12 relaxations at neighbouring places, 10 NEBs and 11 saddles", "ionising": "It can give electrons to the conduction band. In r²SCAN the lowest such way found has its top 0.17 eV over the start. That is only an upper bound, and has no rate, since the band lies well over its true edge at this k-point.", "hops": "None with a converged saddle and its electrons trapped all the way was found within about 3.5 eV, which doesn't show that there is none."}], "note_on_the_runs": "A run of rough relaxations has up to four, with the time of all and the steps of the longest.", "run_times": ["rough r²SCAN relaxations of a search, in our DFT code, 9 runs (176 atoms): 358 to 525 s each on 8 vCPUs (AMD EPYC, Intel Xeon).", "rough r²SCAN bands, with their saddles and descents, in our DFT code, 46 runs (176 atoms): 113 to 1,731 s each on 8 vCPUs (AMD EPYC, Intel Xeon).", "r²SCAN saddle search and single point, in our DFT code, 7 runs (176 atoms): 267 to 539 s each on 8 vCPUs (AMD EPYC, AMD EPYC 9755, Intel Xeon).", "HSE06 saddle search and single point, in our DFT code, 3 runs (176 atoms): 30 to 70 s each on one H200.", "a rough r²SCAN saddle and its descents, in our DFT code, 2 runs (176 atoms): 434 to 1,792 s each on 4 vCPUs (AMD EPYC 9755, Intel Xeon).", "single points in HSE06, DD-PBE0, HISS, with the search for lower states, in our DFT code, 4 runs (176 atoms): 40 to 46 s each on one H100.", "HSE06 saddle search and single point, in our DFT code, 2 runs (176 atoms): 30 to 32 s each on one H100.", "r²SCAN relaxation and single point, in our DFT code, 4 runs (176 atoms): 197 to 379 s each on 8 vCPUs (AMD EPYC, AMD EPYC 9755).", "HSE06 relaxation and single point, in our DFT code, 2 runs (176 atoms): 22 to 23 s each on one H100.", "the whole cell's rough r²SCAN force constants, by finite differences, in our DFT code, 3 runs (176 atoms): 200 to 212 s each on one H200.", "the whole cell's rough r²SCAN force constants, by finite differences, in our DFT code, 5 runs (176 atoms): 216 to 249 s each on one H100.", "single points in HSE06, DD-PBE0, HISS, with the search for lower states, in our DFT code, 4 runs (176 atoms): 40 to 57 s each on one H200.", "HSE06 relaxation and single point, in our DFT code, 2 runs (176 atoms): 23 to 24 s each on one H200.", "single points in r²SCAN, HSE06, DD-PBE0, HISS, with the search for lower states, in our DFT code, 4 runs (176 atoms): 45 to 46 s each on one H100."]}